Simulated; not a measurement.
{"material": "amorphous As₃₈Ge₂₀S₃₆.₁Se₅.₉", "family": "chalcogenide glasses", "design": {"Ge": 20, "As": 38, "Sb": 0, "Si": 0, "Ga": 0, "chalcogens": {"S": 86, "Se": 14}}, "nominal_atomic_percent": {"As": 38, "Ge": 20, "S": 36.12, "Se": 5.88}, "method": "One small cell of this glass, which a learned potential quenched from the melt. r²SCAN-D3 in the DFT code relaxed the atoms without spin, in a cell whose volume the potential had set, and HSE06 was run on the result. A gap lies between a cell's highest filled and lowest empty levels at Γ. The gap without tail states leaves about four orbitals per hundred atoms out of each band. The formation energy is from the elements' crystals, with no correction. The quench is many orders of magnitude faster than any real melt's, and the glass has no hydrogen or pores, so a deposited film may be denser or lighter. This composition may crystallise or unmix when it is really melted. In tests r²SCAN-D3 lowered the potential's resting cells by 20 to 75 meV/atom, so the potential's structures are approximate.", "check_against_measurements": "None of these values has been checked against measurements.", "atoms_in_the_cell": {"As": 30, "Ge": 16, "S": 29, "Se": 5}, "shows_crystalline_order": false, "formation_energy_ev_per_atom": -0.09, "r2scan_gap_ev": 0.953, "r2scan_gap_without_tail_states_ev": 1.647, "hse06_gap_ev": 1.372, "hse06_gap_without_tail_states_ev": 2.131, "relaxation": {"converged": true, "steps": 19, "energy_change_ev": -1.726, "largest_force_left_ev_per_angstrom": 0.028}, "structure_from_the_learned_potential": {"cubic_cell_side_angstrom": 13.01, "positions_angstrom": {"As": [[12.351, 6.766, 11.601], [0.785, 0.044, 1.042], [1.962, 12.799, 10.218], [0.42, 10.567, 9.104], [8.905, 5.514, 8.71], [11.259, 12.45, 1.472], [3.993, 12.997, 3.161], [7.757, 7.81, 11.288], [5.714, 3.575, 3.134], [12.984, 12.983, 11.716], [4.479, 7.696, 5.168], [11.772, 2.746, 2.204], [8.854, 9.337, 12.974], [5.791, 9.427, 2.255], [2.375, 5.028, 11.344], [9.092, 4.424, 3.403], [12.867, 10.522, 11.515], [7.504, 6.359, 3.139], [4.259, 9.556, 11.487], [0.91, 2.514, 0.981], [5.048, 10.91, 4.12], [5.558, 7.635, 12.369], [7.961, 5.874, 6.398], [2.375, 3.103, 2.962], [0.009, 7.723, 5.37], [7.664, 3.472, 1.594], [5.965, 1.266, 4.138], [10.294, 7.749, 1.263], [3.076, 9.746, 4.991], [8.984, 8.318, 3.35]], "Ge": [[4.04, 10.397, 0.795], [4.515, 4.168, 8.045], [2.776, 3.323, 9.59], [7.386, 9.762, 9.786], [8.617, 11.749, 3.713], [0.801, 8.705, 0.149], [10.83, 2.51, 9.602], [2.81, 5.865, 5.241], [9.907, 7.14, 5.329], [6.381, 11.101, 6.314], [10.514, 9.808, 11.22], [0.789, 0.78, 8.304], [10.715, 4.696, 12.06], [4.727, 5.837, 10.88], [3.032, 11.182, 7.0], [7.483, 3.681, 9.584]], "S": [[5.863, 11.025, 10.889], [8.281, 12.19, 6.007], [4.645, 7.557, 2.879], [10.448, 1.481, 0.878], [6.264, 2.759, 7.969], [1.936, 5.342, 3.22], [4.163, 3.317, 1.542], [10.887, 12.507, 3.681], [3.901, 4.011, 5.882], [1.076, 2.99, 8.16], [12.23, 3.14, 11.218], [11.242, 8.374, 6.656], [12.054, 9.043, 1.701], [2.027, 10.072, 1.652], [4.886, 12.371, 7.43], [8.242, 3.829, 5.406], [7.599, 0.701, 2.75], [11.005, 7.842, 10.179], [6.153, 4.123, 11.33], [8.801, 2.102, 10.48], [2.479, 9.741, 8.668], [7.541, 5.732, 0.976], [4.973, 6.293, 8.678], [1.465, 12.73, 6.438], [11.443, 4.77, 1.278], [1.029, 6.354, 10.121], [9.32, 10.934, 9.674], [3.335, 1.543, 10.837], [1.283, 6.484, 6.777]], "Se": [[10.832, 4.289, 8.009], [11.698, 5.87, 4.462], [4.56, 12.717, 0.845], [11.453, 0.449, 8.571], [6.716, 9.094, 7.569]]}}, "structure_relaxed_by_dft": {"cubic_cell_side_angstrom": 13.01, "positions_angstrom": {"As": [[0.153, 6.929, 12.076], [0.541, 0.064, 1.266], [2.151, 12.882, 10.714], [0.139, 10.612, 8.816], [9.0, 5.587, 8.539], [11.04, 12.624, 1.495], [4.231, 12.943, 3.117], [7.846, 7.757, 11.373], [5.446, 3.651, 3.173], [12.912, 0.227, 11.89], [4.38, 7.611, 5.047], [11.592, 2.99, 2.113], [8.819, 9.545, 12.897], [5.683, 9.167, 2.237], [2.671, 5.033, 11.456], [8.966, 4.385, 3.418], [12.758, 10.814, 11.289], [7.526, 6.417, 3.182], [4.464, 9.77, 11.153], [0.744, 2.518, 1.0], [5.093, 10.763, 4.087], [5.547, 7.734, 12.2], [7.863, 5.883, 6.295], [2.159, 2.986, 3.05], [0.002, 7.489, 5.4], [7.418, 3.579, 1.622], [5.957, 1.441, 4.28], [10.267, 7.995, 1.301], [3.009, 9.738, 4.878], [8.949, 8.426, 3.395]], "Ge": [[4.234, 10.382, 0.541], [4.47, 4.002, 8.074], [2.709, 3.297, 9.663], [7.537, 9.553, 9.687], [8.496, 11.961, 3.622], [0.464, 9.204, 0.049], [10.935, 2.643, 9.453], [2.712, 5.733, 5.346], [9.927, 7.075, 5.254], [6.457, 10.983, 6.312], [10.578, 9.647, 11.182], [0.834, 0.262, 8.622], [10.215, 4.531, 12.03], [4.925, 5.798, 10.798], [3.031, 11.105, 6.942], [7.565, 3.733, 9.416]], "S": [[6.24, 11.094, 10.703], [8.329, 12.027, 5.996], [4.23, 7.528, 2.788], [10.299, 1.654, 0.839], [6.248, 2.651, 7.975], [1.79, 5.254, 3.324], [3.901, 3.044, 1.619], [10.782, 12.536, 3.707], [3.771, 3.867, 5.947], [1.038, 2.672, 8.429], [12.078, 3.475, 11.196], [11.278, 8.241, 6.662], [11.995, 9.432, 1.742], [2.168, 9.841, 1.327], [4.948, 12.219, 7.373], [8.067, 3.805, 5.421], [7.857, 1.204, 3.176], [11.388, 7.505, 10.78], [6.358, 4.145, 11.288], [8.88, 2.137, 10.257], [2.148, 9.699, 8.463], [7.334, 5.844, 1.003], [5.043, 6.126, 8.572], [1.663, 12.81, 6.541], [11.131, 4.944, 1.106], [1.828, 6.948, 10.557], [9.607, 10.337, 9.289], [3.487, 1.619, 10.965], [1.209, 6.252, 6.901]], "Se": [[10.811, 4.264, 7.747], [11.677, 5.731, 4.412], [4.983, 12.628, 0.892], [11.449, 0.483, 8.621], [6.676, 8.897, 7.527]]}}, "run_times": ["a learned potential's quench at 0.5 K/ps in LAMMPS, 4 melts to a run, 4 runs (399 to 401 atoms): 6,969 to 7,096 s each on 4 vCPUs (AMD EPYC).", "a learned potential's quench of 6 small cells in LAMMPS (80 atoms): 335 s on 4 vCPUs (AMD EPYC).", "r²SCAN-D3 relaxation, 6 runs (78 to 83 atoms): 220 to 358 s each on 16 vCPUs (AMD EPYC, Intel Xeon).", "r²SCAN-D3 single point, 6 runs (78 to 83 atoms): 8 to 19 s each on 16 vCPUs (AMD EPYC, Intel Xeon).", "HSE06 single point, 6 runs (78 to 83 atoms): 18 to 43 s each on 16 vCPUs (AMD EPYC)."]}